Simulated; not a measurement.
{"material": "P4₁2₁2 TeO₂(110) on P-3m1 La₂O₃(0001)", "family": "junctions of semiconductors and insulators", "design": {"substrate": "La2O3", "film": "TeO2", "fit": 1}, "method": "One abrupt interface between two stoichiometric slabs in vacuum, at 0 K, with the film strained to the substrate. Indices are on the axes of each space group's standard setting. Each crystal was relaxed beforehand in r²SCAN+rVV10 in VASP. The learned potential PET-MAD ranked its faces and endings, and with D3 chose the arrangement, and but for magnetic metals and some other magnets set the film's thinning and inner displacements and each slab's far face, which DFT holds as they are. r²SCAN+rVV10 in our DFT code (PAW, 480 eV, dipole correction) relaxed up to 6 Å on each side of the interface, and the same atoms of each slab alone, for up to three pairs of endings. The values are those of the pair with the highest work of separation less the cost of its two cuts, which is the potential's less what the bare slabs gain in DFT. Band edges are those of the unstrained bulk crystals in HSE06, plus any spin–orbit shift from r²SCAN in VASP, lined up by the atoms' potentials in each slab's middle, and followed to the interface along any field there.", "check_against_measurements": {"summary": "The valence offsets were compared with published measurements on 103 pairs, whatever face was measured, and the conduction offsets on 40, many of them derived from measured gaps. They were 0.91 and 0.93 eV off (root mean square). Half of the valence offsets were within 0.38 eV, but 19 missed by over 1 eV, and the worst by 3.9 eV. Sorted afterwards, those with a face that is said to be made neutral by a partly filled plane, or with a warning of a field, did no better than predicting no change, and those with a gap of over 6 eV were about 1.2 eV off. The work and the dipole are unchecked. About a fifth of the library was added after this comparison: most of its magnets, ordered alloys and semimetals, every crystal of over 24 atoms, and those with Pr, Nd or a noble gas.", "properties": {"valence offset": {"bar": "missed, with a mean error in a change of 0.92 eV, against a bar of 0.35 and 1.76 for predicting no change", "least_change_taken_as_resolved": "0.95 eV"}, "conduction offset": {"bar": "missed, with a mean error in a change of 0.70 eV, against a bar of 0.35 and 1.42 for predicting no change", "least_change_taken_as_resolved": "0.95 eV"}}}, "warnings": ["Nothing tests how far the two crystals would react in time, or whether this interface could be grown. Other faces, endings or oxygen contents can give very different values."], "caution": "Some of these results are doubtful; see the notes after them.", "substrate": {"formula": "La2O3", "space_group": "P-3m1", "lattice_lengths_A": [3.924, 3.924, 6.077], "face": "(0001)", "cells_in_the_ending": 1, "outer_planes_before_relaxing": "O, La at 0.7 Å, O at 2.1 Å", "on_the_relaxed_bare_face": "each element's outermost atom lies at a depth of 0.0 Å for O and 0.6 Å for La", "hse06_gap_eV": 5.27, "r2scan_rvv10_gap_without_spin_orbit_coupling_eV": 4.18, "spin_orbit_coupling_included": true, "bare_ionisation_energy_eV": 6.37, "bare_electron_affinity_eV": 1.09}, "film": {"formula": "TeO2", "space_group": "P4_12_12", "lattice_lengths_A": [4.776, 4.776, 7.6], "face": "(110)", "cells_in_the_ending": 1, "outer_planes_before_relaxing": "O, Te₂ at 0.5 Å, O at 0.8 Å, O₂ at 1.7 Å (the cut goes through a plane of TeO₂, and leaves it partly filled, with O)", "on_the_relaxed_bare_face": "each element's outermost atom lies at a depth of 0.0 Å for O and 0.6 Å for Te", "note": "The lattice lengths are the unstrained crystal's, and the bare levels the strained film's.", "hse06_gap_eV": 4.13, "r2scan_rvv10_gap_without_spin_orbit_coupling_eV": 3.46, "spin_orbit_coupling_included": true, "bare_ionisation_energy_eV": 6.7, "bare_electron_affinity_eV": 2.57}, "fit": "1 cell of TeO₂(110) on 4 of La₂O₃(0001), with [1-10] along [1-100], in 53.3 Å² and 132 atoms; the film is strained by +3.3% and +0.6% in the plane and −0.6% along its normal", "values": {"valence_offset_eV": 0.01, "conduction_offset_eV": -1.14, "work_of_separation_J_per_m2": 0.7, "shortest_distance_across_A": 2.03, "interface_dipole_eV": 0.34, "alignment": "between types I and II, as the two valence edges are nearly level"}, "standard_errors": {}, "definitions": {"valence_offset_eV": "The film's valence edge less the substrate's.", "conduction_offset_eV": "The film's conduction edge less the substrate's.", "work_of_separation_J_per_m2": "The energy to part the interface into two relaxed slabs, with the film still strained.", "shortest_distance_across_A": "The shortest distance between an atom of the substrate and one of the film.", "interface_dipole_eV": "How far joining raises the film's levels against the substrate's, from where a common vacuum level puts them."}, "search": ["the learned potential PET-MAD, with D3's dispersion, relaxed 32 placings of 2 pairs of endings, and has a work of separation of 0.82 J/m² for this one", "La₂O₃ ends, before relaxing and in one cell of its face, in O, La at 0.7 Å, O at 2.1 Å", "TeO₂ ends, before relaxing and in one cell of its face, in O, Te₂ at 0.5 Å, O at 0.8 Å, O₂ at 1.7 Å (the cut goes through a plane of TeO₂, and leaves it partly filled, with O)", "TeO₂ is chiral, and the search may have laid it in either hand"], "other_endings": ["in the same DFT with TeO₂ ending in Te₂, O₂ at 0.4 Å, O₂ at 1.3 Å, O₂ at 2.0 Å (the cut goes through a plane of Te₄, and leaves it partly filled, with Te₂), which ranks 0.20 J/m² behind: valence offset +0.35 eV, conduction offset −0.80 eV, dipole +0.26 eV and work of separation 0.45 J/m², with a bare ionisation energy of 6.27 eV for TeO₂ and Te–O nearest across (its joined cell's furthest atom, of O, moved 1.77 Å; less sure, for a field in a slab, a rearranged joined cell and the start of a reaction or of mixing)"], "bonding": "shortest distance across 2.03 Å (Te–O, the film's atom first); contacts within 1.17 times their covalent radii and 0.7 Å of both atoms' shortest: Te–O 1.9 per nm² at 2.03 Å, O–La 3.7 per nm² at 2.37–2.38 Å, Te–La 1.9 per nm² at 3.57 Å", "structure": {"cell_A": [[0.0, 6.797, 0.0], [-7.848, 0.0, 0.0], [0.0, 0.0, 53.76]], "symbols": "O La O La O O La O La O O La O La O O La O La O O La O La O O La O La O O La O La O O La O La O O La O La O O La O La O O La O La O O La O La O O Te Te O O O O O O O Te Te Te Te O O O O O O O O Te Te Te Te O O O O O O O O Te Te Te Te O O O O O O O O Te Te Te Te O O O O O O O O Te Te Te Te O O O O O O O Te Te O", "substrate_atoms": 60, "positions_from_the_learned_potential_A": [[-3.93, 2.26, 7.25], [-1.96, 1.13, 7.88], [-3.92, 0.01, 9.41], [-3.93, 2.26, 10.91], [-1.96, 1.13, 11.58], [-3.92, 2.27, 13.35], [-1.96, 1.13, 14.01], [-3.92, 0.0, 15.5], [-3.92, 2.27, 16.99], [-1.96, 1.13, 17.65], [-3.93, 2.25, 19.32], [-1.96, 1.19, 20.09], [-3.94, 0.19, 21.8], [-3.87, 2.32, 23.14], [-1.86, 1.36, 23.87], [-5.89, 5.66, 7.25], [-3.93, 4.53, 7.88], [-5.88, 3.4, 9.41], [-5.89, 5.66, 10.91], [-3.92, 4.53, 11.58], [-5.89, 5.66, 13.35], [-3.92, 4.53, 14.01], [-5.89, 3.4, 15.5], [-5.89, 5.66, 16.99], [-3.92, 4.53, 17.65], [-5.9, 5.62, 19.56], [-3.91, 4.43, 20.1], [-5.64, 3.12, 21.65], [-5.75, 5.72, 23.1], [-3.83, 4.6, 23.69], [-0.0, 2.26, 7.25], [-5.89, 1.13, 7.88], [-7.85, 0.01, 9.41], [-0.0, 2.26, 10.91], [-5.88, 1.13, 11.58], [-0.0, 2.27, 13.35], [-5.89, 1.13, 14.01], [0.0, 0.0, 15.5], [-0.0, 2.27, 16.99], [-5.89, 1.13, 17.65], [-7.84, 2.32, 19.37], [-5.89, 1.16, 20.1], [-7.78, 0.56, 21.7], [-7.79, 2.39, 23.11], [-5.87, 1.19, 24.31], [-1.96, 5.66, 7.25], [-0.0, 4.53, 7.88], [-1.96, 3.4, 9.41], [-1.96, 5.66, 10.91], [-7.85, 4.53, 11.58], [-1.96, 5.66, 13.35], [-0.0, 4.53, 14.01], [-1.96, 3.4, 15.5], [-1.96, 5.66, 16.99], [-0.0, 4.53, 17.65], [-1.96, 5.66, 19.51], [-0.05, 4.49, 20.16], [-2.16, 3.2, 21.44], [-1.92, 5.95, 23.17], [-7.83, 4.67, 22.67], [-3.38, 2.16, 46.51], [-4.03, 0.63, 45.8], [-6.3, 3.2, 45.71], [-5.87, 1.31, 45.46], [-5.1, 4.08, 44.59], [-7.84, 3.16, 44.67], [-0.92, 6.62, 43.9], [-3.75, 0.8, 43.9], [-3.01, 5.04, 43.09], [-1.91, 2.3, 42.87], [-2.24, 0.22, 42.73], [-4.37, 3.87, 42.54], [-0.46, 3.46, 42.6], [-6.34, 0.26, 42.37], [-6.86, 2.31, 42.17], [-5.82, 5.02, 42.08], [-4.92, 0.71, 41.2], [-7.78, 6.67, 41.2], [-0.93, 3.3, 40.52], [-3.8, 4.18, 40.54], [-2.93, 1.69, 39.63], [-1.83, 5.76, 39.63], [-2.38, 3.72, 39.37], [-4.34, 0.51, 39.17], [-0.42, 0.13, 39.17], [-6.3, 3.72, 39.0], [-6.81, 5.77, 38.79], [-5.8, 1.67, 38.79], [-4.86, 4.09, 37.85], [-7.75, 3.35, 37.85], [-0.94, 6.62, 37.15], [-3.82, 0.84, 37.14], [-2.93, 5.08, 36.28], [-1.83, 2.36, 36.27], [-2.38, 0.33, 36.02], [-4.34, 3.91, 35.82], [-0.42, 3.53, 35.82], [-6.3, 0.32, 35.64], [-6.81, 2.37, 35.44], [-5.8, 5.07, 35.44], [-4.86, 0.7, 34.49], [-7.75, 6.74, 34.5], [-0.94, 3.22, 33.79], [-3.82, 4.24, 33.79], [-2.93, 1.69, 32.92], [-1.83, 5.76, 32.92], [-2.38, 3.72, 32.66], [-4.34, 0.51, 32.46], [-0.42, 0.13, 32.46], [-6.3, 3.72, 32.29], [-6.81, 5.77, 32.08], [-5.8, 1.67, 32.08], [-4.83, 4.12, 31.17], [-7.71, 3.32, 31.1], [-0.87, 6.71, 30.39], [-3.8, 0.83, 30.38], [-2.88, 5.12, 29.76], [-1.83, 2.35, 29.55], [-2.35, 0.32, 29.27], [-4.3, 4.01, 29.14], [-0.43, 3.53, 29.03], [-6.38, 0.33, 28.95], [-6.86, 2.37, 28.62], [-5.76, 5.16, 28.81], [-5.46, 0.67, 27.22], [-7.82, 6.6, 27.84], [-1.04, 3.18, 27.07], [-3.64, 4.61, 27.26], [-1.65, 5.43, 25.45], [-2.46, 3.86, 25.99], [-6.94, 0.44, 25.93], [-6.51, 5.55, 25.33]], "relaxed_positions_A": [[-3.93, 2.26, 7.25], [-1.96, 1.13, 7.88], [-3.92, 0.01, 9.41], [-3.93, 2.26, 10.91], [-1.96, 1.13, 11.58], [-3.92, 2.27, 13.35], [-1.96, 1.13, 14.01], [-3.92, 0.0, 15.5], [-3.92, 2.27, 16.99], [-1.96, 1.13, 17.65], [-3.92, 2.25, 19.35], [-1.96, 1.18, 20.08], [-4.01, 0.12, 21.78], [-3.91, 2.26, 23.13], [-1.91, 1.25, 23.84], [-5.89, 5.66, 7.25], [-3.93, 4.53, 7.88], [-5.88, 3.4, 9.41], [-5.89, 5.66, 10.91], [-3.92, 4.53, 11.58], [-5.89, 5.66, 13.35], [-3.92, 4.53, 14.01], [-5.89, 3.4, 15.5], [-5.89, 5.66, 16.99], [-3.92, 4.53, 17.65], [-5.89, 5.62, 19.54], [-3.91, 4.44, 20.12], [-5.68, 3.15, 21.63], [-5.81, 5.64, 23.1], [-3.9, 4.53, 23.66], [-0.0, 2.26, 7.25], [-5.89, 1.13, 7.88], [-7.85, 0.01, 9.41], [-0.0, 2.26, 10.91], [-5.88, 1.13, 11.58], [0.0, 2.27, 13.35], [-5.89, 1.13, 14.01], [0.0, 0.0, 15.5], [0.0, 2.27, 16.99], [-5.89, 1.13, 17.65], [-7.85, 2.32, 19.4], [-5.89, 1.15, 20.09], [-7.76, 0.44, 21.66], [-7.9, 2.33, 23.02], [-5.92, 1.24, 24.33], [-1.96, 5.66, 7.25], [-0.0, 4.53, 7.88], [-1.96, 3.4, 9.41], [-1.96, 5.66, 10.91], [-7.85, 4.53, 11.58], [-1.96, 5.66, 13.35], [0.0, 4.53, 14.01], [-1.96, 3.4, 15.5], [-1.96, 5.66, 16.99], [0.0, 4.53, 17.65], [-1.96, 5.65, 19.55], [-0.01, 4.52, 20.15], [-2.15, 3.16, 21.53], [-1.98, 5.82, 23.15], [-7.86, 4.61, 22.7], [-3.37, 2.23, 46.56], [-4.02, 0.7, 45.86], [-6.29, 3.27, 45.76], [-5.86, 1.37, 45.51], [-5.09, 4.14, 44.64], [-7.83, 3.22, 44.72], [-0.91, 6.69, 43.95], [-3.74, 0.87, 43.95], [-3.0, 5.11, 43.14], [-1.9, 2.37, 42.92], [-2.23, 0.29, 42.78], [-4.36, 3.94, 42.6], [-0.45, 3.53, 42.65], [-6.33, 0.32, 42.42], [-6.85, 2.38, 42.22], [-5.81, 5.08, 42.13], [-4.91, 0.77, 41.25], [-7.77, 6.74, 41.25], [-0.92, 3.37, 40.57], [-3.79, 4.25, 40.59], [-2.92, 1.75, 39.68], [-1.82, 5.83, 39.68], [-2.37, 3.79, 39.43], [-4.33, 0.58, 39.22], [-0.41, 0.2, 39.22], [-6.29, 3.79, 39.05], [-6.8, 5.84, 38.84], [-5.79, 1.74, 38.84], [-4.85, 4.16, 37.9], [-7.74, 3.41, 37.9], [-0.93, 6.69, 37.2], [-3.81, 0.91, 37.19], [-2.92, 5.15, 36.33], [-1.82, 2.43, 36.32], [-2.37, 0.39, 36.07], [-4.33, 3.98, 35.87], [-0.41, 3.6, 35.87], [-6.29, 0.39, 35.7], [-6.8, 2.44, 35.49], [-5.79, 5.14, 35.49], [-4.85, 0.76, 34.54], [-7.74, 6.81, 34.55], [-0.93, 3.29, 33.84], [-3.81, 4.3, 33.84], [-2.92, 1.75, 32.97], [-1.82, 5.83, 32.97], [-2.37, 3.79, 32.71], [-4.33, 0.58, 32.51], [-0.41, 0.2, 32.51], [-6.29, 3.79, 32.34], [-6.8, 5.84, 32.13], [-5.79, 1.74, 32.13], [-4.83, 4.19, 31.22], [-7.69, 3.4, 31.15], [-0.87, 6.73, 30.47], [-3.8, 0.86, 30.44], [-2.89, 5.17, 29.8], [-1.81, 2.37, 29.71], [-2.34, 0.38, 29.35], [-4.31, 4.07, 29.2], [-0.45, 3.55, 29.1], [-6.38, 0.38, 28.96], [-6.88, 2.41, 28.67], [-5.76, 5.21, 28.85], [-5.46, 0.72, 27.25], [-7.82, 6.64, 27.89], [-1.19, 3.05, 27.21], [-3.62, 4.68, 27.33], [-1.64, 5.14, 25.39], [-2.57, 3.73, 26.1], [-6.93, 0.52, 25.94], [-6.55, 5.62, 25.37]], "largest_force_eV_per_A": 0.114}, "notes_on_the_results": {"warnings": ["The slab of TeO₂ carries a field, by which its levels are put 0.21 eV lower at the interface than in its middle. The values are less sure for that.", "TeO₂'s bare levels, and so the dipole, are those of its partly filled plane, and may be far from a real surface's. So may the line-up, where the crystals hardly bond.", "The joined cell has rearranged, moving an atom of Te in TeO₂ by 1.4 Å, and another search could end elsewhere.", "The crystals have begun to react or mix, and the values include that. These atoms have lost at least half of their shortest bonds to their own crystal, and are bonded to the other: 1 O of TeO₂ (from Te to La).", "Alone, the slab of TeO₂ has rearranged, moving an atom of O by 1.6 Å. Its bare levels are that slab's, and the work is measured against it."]}, "run_times": ["structure search with the learned potential PET-MAD and D3 (132 atoms): 522 s on 16 vCPUs (AMD EPYC).", "r²SCAN+rVV10 potentials and edges of a bulk crystal in our DFT code, 2 runs (5 to 12 atoms): 5 to 6 s each on 16 vCPUs (AMD EPYC).", "HSE06 band edges of a bulk crystal in our DFT code, 2 runs (5 to 12 atoms): 7 to 10 s each on 16 vCPUs (AMD EPYC).", "r²SCAN+rVV10 relaxation of a slab in our DFT code, 5 runs (60 to 132 atoms): 39 to 745 s each on 16 vCPUs (AMD EPYC).", "r²SCAN+rVV10 single point of a slab in our DFT code, 5 runs (60 to 132 atoms): 20 to 188 s each on 16 vCPUs (AMD EPYC)."]}